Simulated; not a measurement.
{"series": "Single impacts of H at 25 eV on bare Ru(0001), along the normal", "what_changes": "the aim", "about": "These values are gathered from the members' own records, and the series may have further members that aren't given here. A pair of members is compared in the methods that have both. The methods disagree on it if two put it in opposite orders, each by more than any stated margin, and it's otherwise too close to tell if one is within that margin. Signs are counted likewise. A percentage is null where the mean size is within the margin. Agreement between methods doesn't show that they're right.", "quantities": [{"quantity": "the share of its energy that the projectile takes away, in %", "methods_and_checks": ["Each value is from one trajectory of a neutral atom into a slab at rest, by Born–Oppenheimer dynamics in VASP in the functional that is named. It hasn't been checked against measurements. The periodic cells are small, which can change what leaves and the damage. Such cells were tested against much larger ones with Ar, on a learned potential. Where either cell lost an atom off its top, both lost as many in about 70%. The counts of broken bonds differed by 28% of their mean. Bonds are judged by distance."], "members": [{"member": "a point 0.1 Å from the highest Ru atom", "note": "In r²SCAN: The H is reflected, and keeps 24.13 eV (96.5% of its energy). Nothing else leaves within 70 fs. No bond is left broken or new. The share leaves out the H's loss to the metal's electrons, which may well be the larger. Its own record lists a doubt.", "r²SCAN": 96.5}, {"member": "point 1 of an evenly scattered sequence", "note": "In r²SCAN: The H is reflected, and keeps 23.89 eV (95.6% of its energy). Nothing else leaves within 77 fs. No bond is left broken or new. The share leaves out the H's loss to the metal's electrons, which may well be the larger.", "r²SCAN": 95.6}]}, {"quantity": "the projectile's greatest depth beneath the host's highest atom, in Å", "methods_and_checks": ["Each value is from one trajectory of a neutral atom into a slab at rest, by Born–Oppenheimer dynamics in VASP in the functional that is named. It hasn't been checked against measurements."], "members": [{"member": "a point 0.1 Å from the highest Ru atom", "note": "Its own record lists a doubt.", "r²SCAN": -0.76}, {"member": "point 1 of an evenly scattered sequence", "r²SCAN": 1.25}]}, {"quantity": "the greatest kinetic energy of any of the slab's atoms, in eV", "methods_and_checks": ["Each value is from one trajectory of a neutral atom into a slab at rest, by Born–Oppenheimer dynamics in VASP in the functional that is named. It hasn't been checked against measurements."], "members": [{"member": "a point 0.1 Å from the highest Ru atom", "note": "Its own record lists a doubt.", "r²SCAN": 0.97}, {"member": "point 1 of an evenly scattered sequence", "r²SCAN": 0.73}]}, {"quantity": "the potential energy at the step with the greatest force on the projectile, in eV", "methods_and_checks": ["Single points in VASP on structures from one r²SCAN trajectory for each member, counted from the slab at rest and the projectile far away. All the methods share those structures, and what an impact leaves is partly chance, so their agreement doesn't make a jump between members a trend. No such energy has been checked against a measurement."], "members": [{"member": "a point 0.1 Å from the highest Ru atom", "note": "Its own record lists a doubt.", "r²SCAN": 24.67, "r²SCAN+rVV10": 24.66, "PBEsol": 24.74, "RPBE": 25.06}, {"member": "point 1 of an evenly scattered sequence", "r²SCAN": 18.39, "r²SCAN+rVV10": 18.37, "PBEsol": 18.37, "RPBE": 18.79}], "agreement": {"margin": 0.2, "all methods": {"on_each_member's_sign": {"agree": 2, "disagree": 0}, "on_each_pair's_order": {"agree": 1, "disagree": 0}}, "r²SCAN+rVV10 against r²SCAN": {"on_each_member's_sign": {"agree": 2, "disagree": 0}, "on_each_pair's_order": {"agree": 1, "disagree": 0}, "mean_difference": -0.015, "mean_absolute_difference_as_percent_of_the_mean_size": 0.1, "mean_absolute_difference_in_changes_between_members_as_percent_of_their_mean_size": 0.2}, "PBEsol against r²SCAN": {"on_each_member's_sign": {"agree": 2, "disagree": 0}, "on_each_pair's_order": {"agree": 1, "disagree": 0}, "mean_difference": 0.025, "mean_absolute_difference_as_percent_of_the_mean_size": 0.2, "mean_absolute_difference_in_changes_between_members_as_percent_of_their_mean_size": 1.4}, "RPBE against r²SCAN": {"on_each_member's_sign": {"agree": 2, "disagree": 0}, "on_each_pair's_order": {"agree": 1, "disagree": 0}, "mean_difference": 0.395, "mean_absolute_difference_as_percent_of_the_mean_size": 1.8, "mean_absolute_difference_in_changes_between_members_as_percent_of_their_mean_size": 0.2}}}]}